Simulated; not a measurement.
{"formula": "Ca2NAt", "space_group": "R-3m", "property": "band gap", "method": {"name": "HSE06, without phonons or spin–orbit coupling, but for the values that name the coupling", "program": "dft", "known_error": "We have no test against measurement on compounds of Po or At, and in our tests on 56 of Tl, Pb or Bi, HSE06 without spin–orbit coupling missed the measured gap by 0.5 eV on average, and was usually too wide."}, "notes": ["The change that spin–orbit coupling makes to the gap is from HSE06 made self-consistent with it.", "The gap with the coupling is the one to compare with measurement.", "In our tests on 16 gaps under 4 eV, HSE06 with the coupling was 0.2 eV narrower than measured on average, and it can be 1 eV narrower in an ionic crystal.", "The remaining notes are on the crystal's structure and ground state.", "Nearly all the compounds of At from which the hull is built are copies of like elements' compounds, so a missing competing phase is likelier than usual.", "Spin–orbit coupling, left out unless a result names it, is strong in At. In our r²SCAN tests it raised four astatides' formation energies by 0.2 eV per At atom, lowered KAtF₄'s by as much, and narrowed the astatides' gaps by up to 0.9 eV."], "values": {"band_gap_eV": 2.51, "gap_type": "direct", "valence_top_at": "Γ", "conduction_bottom_at": "Γ", "least_direct_gap_eV": 2.51, "band_gap_with_spin_orbit_eV": 1.49, "least_direct_gap_with_spin_orbit_eV": 1.49}, "structure": {"cell": {"a": 3.851, "c": 22.293}, "sites": [["Ca", "6c", 0, 0, 0.2803], ["N", "3a", 0, 0, 0], ["At", "3b", 0, 0, 0.5]], "relaxed_in": "r²SCAN", "starting_structure": "a guess, made by putting other elements into another crystal's structure, with its cell estimated from like compounds, by learned potentials and a fit to DFT's volumes"}, "ground_state": {"method": "r²SCAN", "program": "dft", "energy_above_hull_meV_per_atom": 0, "band_gap_eV": 2.31, "band_gap_with_spin_orbit_eV": 1.4, "magnetic_order": "none"}, "run_times": {"this_property": ["HSE06 single point with band energies (4 atoms, 100 k-points, bands at 2 k-points): 17 s on 16 vCPUs (Intel Xeon).", "HSE06 single point (4 atoms, 49 k-points): 7 s on 16 vCPUs (Intel Xeon).", "HSE06+SOC single point (4 atoms, 49 k-points): 41 s on 16 vCPUs (Intel Xeon).", "Together these used 17 vCPU-minutes."]}}